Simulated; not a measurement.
{"property": "binding of a point defect to a dislocation", "host": "Mo", "host_structure": "bcc", "dislocation": "1/2⟨111⟩ screw dislocation", "burgers_vector": "1/2⟨111⟩, 2.71 Å long", "line": "⟨111⟩", "defect": "Re in place of Mo", "series": ["Substitutes for Mo, and its vacancy, at the 1/2⟨111⟩ screw dislocation in Mo, by defect", "Re in place of Mo at the dislocations of Mo, by dislocation", "Substitutional Re at the 1/2⟨111⟩ screw dislocation in bcc elements, by host"], "definition": "The defect's energy in the perfect crystal less that at its best place found at the core, each over the same cell without it, so that a positive value means attraction. The defect is defined by the atoms added and removed, and may take any shape.", "cell": "A periodic cell of 693 atoms, 8.1 Å long along the line, has two straight dislocations of opposite sign. Each lies 24 Å from the nearest other, and the cell was strained to cancel its mean normal stresses across the line, which leaves shear stresses of up to 0.2 GPa. One dislocation takes the defect.", "method": "Plane-wave PAW DFT in our DFT code, at 0 K, with no vibrations or spin–orbit coupling. Every run has a cutoff of 330 eV (the middle of its fade, and below the program's default for many elements) and Gaussian smearing of 0.25 eV. PBEsol relaxed the structures, at its own lattice. The values in r²SCAN and RPBE are single points on those, scaled to each one's own volume. Each supercell's energy follows our DFT code's search for lower electronic states, magnetic ones included. The reference is a perfect supercell of 216 atoms with the same length along the line. Forces are under 0.02 eV/Å, with the atoms over 11 Å across the line from the defect held, on a 1×1×2 k-mesh that is shifted by a quarter step. Half-shifted meshes of 2×2×6 and 3×3×8 in the two cells, run from the same moments with no new search, change PBEsol's binding by -0.05 eV, which is added to each method's value. They also decide between places within 0.08 eV.", "search": "At the core the learned potential PET-MAD made 23 relaxations, from unlike sites and from random leaps. DFT relaxed 5 structures: the lowest of those and some sites picked for their strain or bonding. The perfect crystal was searched likewise, with 1 in DFT.", "known_errors": "This kind of calculation narrowly missed its check against measurements. r²SCAN gave 9 of 13 bindings within a factor of 1.5 (median error 18%), while H in Al, N in Fe, O in Ta and Ag in Al were 36 to 70% too weak. Differences between like cases had 13 of 16 signs right, but a median error of 53%, where 50% was allowed. That covers only the hosts Al, Fe, Ni, Cu, Ag, Ta and W. In a test with embedded-atom potentials, this cell bound a vacancy 0% more strongly in W and 6% more strongly in Fe than a cell over twice as wide. In 5 DFT repeats, a line at least half as long again changed the binding by 0.015 eV (3%) on average. In 11 random cases, a search twice as wide and from another seed changed none by over 0.03 eV (3%). On nine bindings in Al, Cu, Mo and W, eight of them in smaller cells, r²SCAN in VASP differed by 0.012 eV (2%) on average, and by at most 0.035 eV (9%). On 27 in Al, Nb and Ta it differed by 0.029 eV (4%) on average, and most for Fe, whose moments differed too: by 0.12 eV (14%) in Ta, and by 0.23 eV in Nb, where our DFT code found no binding. In 58 tests of r²SCAN, PBEsol and RPBE on small cells, these settings gave forces within 0.5% of those at 600 eV with the default cores.", "binding_energy_eV": {"PBEsol": 0.13, "r²SCAN": 0.09, "RPBE": 0.11}, "agreement": "All find attraction. They span 0.04 eV, or 36% of their mean size.", "by_place": {"about": "PBEsol's binding at each unlike place that it relaxed, on the relaxations' mesh, plus the finer meshes' change of the best place's binding. So the other rows can be 0.1 eV off.", "columns": ["x from the core's middle (Å)", "y", "the clean site's volume (% over the crystal's)", "nearest atoms", "binding (eV)"], "rows": [[0.0, 1.6, 3.3, "12 Mo at 2.63–3.19 Å", 0.13], [-1.3, 3.8, 0.8, "13 Mo at 2.63–3.25 Å", 0.03], [0.0, -3.0, 1.6, "12 Mo at 2.64–3.16 Å", 0.02], [0.0, 10.4, -0.2, "14 Mo at 2.67–3.19 Å", -0.01], [-12.9, -11.8, 0.1, "14 Mo at 2.70–3.13 Å", -0.03, "between the dislocations"]]}, "structures_in_PBEsol": {"about": "Of the main states. Atoms are given in Å from the guest, with z along the line, and at the core y normal to {110}. The crystal's nearest neighbours are 2.71 Å apart. A Löwdin charge depends on its basis, and suits only a comparison of the two places.", "clean_core": {"atoms_unlike_the_crystal's_by_common_neighbour_analysis_in_2.71_ang_of_line": {"other": 3}}, "at_the_core": {"ang_from_the_core's_middle": 1.6, "clean_site's_Voronoi_volume_percent_over_the_crystal's": 3.3, "nearest_atoms": "12 Mo at 2.63–3.19 Å", "ang_off_its_site": 0.0, "host_atoms_that_moved_over_0.3_bonds": 0, "Lowdin_charge_e": 0.15, "moment_added_to_the_cell_muB": 0.0, "atoms": ["Re 0.00 0.00 0.00", "Mo 2.59 -0.02 0.43", "Mo -2.60 -0.02 -0.43", "Mo 0.00 -0.01 2.69", "Mo 0.00 -0.01 -2.69", "Mo 1.30 -2.26 0.90", "Mo -1.31 -2.25 -0.91", "Mo 1.28 2.21 -1.05", "Mo -1.28 2.21 1.06", "Mo -1.28 2.21 -1.65", "Mo 1.28 2.21 1.65", "Mo -1.32 -2.27 1.80", "Mo 1.31 -2.27 -1.81", "Mo 2.61 -0.02 -2.28", "Mo -2.61 -0.02 2.28"]}, "in_the_perfect_crystal": {"nearest_atoms": "14 Mo at 2.70–3.12 Å", "ang_off_its_site": 0.0, "host_atoms_that_moved_over_0.3_bonds": 0, "Lowdin_charge_e": 0.18, "moment_added_to_the_cell_muB": 0.0, "atoms": ["Re 0.00 0.00 0.00", "Mo 0.00 0.00 -2.70", "Mo 0.00 0.00 2.70", "Mo -1.28 -2.21 0.90", "Mo 1.28 -2.21 -0.90", "Mo -2.55 0.00 -0.90", "Mo 2.55 0.00 0.90", "Mo 1.28 2.21 -0.90", "Mo -1.28 2.21 0.90", "Mo -1.27 -2.21 -1.80", "Mo 1.27 -2.21 1.80", "Mo 1.27 2.21 1.80", "Mo -1.27 2.21 -1.80", "Mo -2.55 0.00 1.80", "Mo 2.55 0.00 -1.80"]}}, "run_times": ["PBEsol relaxation of the host alone in the dipole's cell, with a search for lower electronic states, in our DFT code (693 atoms): 229 s on one H100.", "a search of a defect's sites and shapes, with the learned potential PET-MAD, 2 runs (216 to 693 atoms): 46 to 48 s each on 16 vCPUs (Intel Xeon).", "PBEsol relaxation of the defect in the dipole's cell, with a search for lower electronic states, in our DFT code (693 atoms): 211 s on one H200.", "PBEsol relaxation of the defect in the dipole's cell, with a search for lower electronic states, in our DFT code, 4 runs (693 atoms): 205 to 216 s each on one H100.", "PBEsol single point of the host alone in the dipole's cell, on a finer mesh, in our DFT code (693 atoms): 78 s on one H200.", "PBEsol single point of the defect in the dipole's cell, on a finer mesh, in our DFT code (693 atoms): 89 s on one H200.", "r²SCAN single point of the defect in the dipole's cell, with a search for lower electronic states, in our DFT code (693 atoms): 334 s on one H100.", "r²SCAN single point of the host alone in the dipole's cell, with a search for lower electronic states, in our DFT code (693 atoms): 332 s on one H200.", "RPBE single point of the defect in the dipole's cell, with a search for lower electronic states, in our DFT code (693 atoms): 189 s on one H200.", "RPBE single point of the host alone in the dipole's cell, with a search for lower electronic states, in our DFT code (693 atoms): 180 s on one H200.", "PBEsol relaxation of the host alone in the perfect supercell, with a search for lower electronic states, in our DFT code (216 atoms): 694 s on 16 vCPUs (AMD EPYC).", "PBEsol relaxation of the defect in the perfect supercell, with a search for lower electronic states, in our DFT code (216 atoms): 1,283 s on 16 vCPUs (AMD EPYC).", "PBEsol single point of the host alone in the perfect supercell, on a finer mesh, in our DFT code (216 atoms): 24 s on one H100.", "PBEsol single point of the defect in the perfect supercell, on a finer mesh, in our DFT code (216 atoms): 27 s on one H100.", "r²SCAN single point of the defect in the perfect supercell, with a search for lower electronic states, in our DFT code (216 atoms): 1,736 s on 16 vCPUs (Intel Xeon).", "r²SCAN single point of the host alone in the perfect supercell, with a search for lower electronic states, in our DFT code (216 atoms): 1,395 s on 16 vCPUs (AMD EPYC).", "RPBE single point of the defect in the perfect supercell, with a search for lower electronic states, in our DFT code (216 atoms): 921 s on 16 vCPUs (Intel Xeon).", "RPBE single point of the host alone in the perfect supercell, with a search for lower electronic states, in our DFT code (216 atoms): 748 s on 16 vCPUs (AMD EPYC)."]}